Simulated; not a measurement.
{"formula": "Ge4Te9", "space_group": "Pca2_1", "property": "band gap", "method": {"name": "HSE06, without phonons or spin–orbit coupling, but for the values that name the coupling", "program": "dft", "known_error": "In our tests on 150 semiconductors to which it gave 1 to 4 eV, HSE06 missed the measured gap by 0.3 eV on average, and was up to about 1 eV too narrow in ionic ones."}, "notes": ["The change that spin–orbit coupling makes to the gap is from HSE06 made self-consistent with it.", "In our tests on 16 gaps under 4 eV, HSE06 with the coupling was 0.2 eV narrower than measured on average, and it can be 1 eV narrower in an ionic crystal."], "structure": {"cell": {"a": 19.344, "b": 7.645, "c": 12.59}, "sites": [["Ge", "4a", 0.0433, 0.1729, -0.0039], ["Ge", "4a", 0.1449, 0.6831, 0.5], ["Ge", "4a", 0.1677, 0.809, 0.0788], ["Ge", "4a", 0.2274, 0.3057, 0.0571], ["Te", "4a", 0.012, 0.3354, 0.1727], ["Te", "4a", 0.041, 0.8341, 0.0175], ["Te", "4a", 0.0531, 0.7675, 0.3571], ["Te", "4a", 0.1121, 0.8465, 0.674], ["Te", "4a", 0.1485, 0.2935, 0.8908], ["Te", "4a", 0.1413, 0.3435, 0.5265], ["Te", "4a", 0.1751, 0.5269, 0.1933], ["Te", "4a", 0.2165, 0.0565, 0.1977], ["Te", "4a", 0.2396, 0.7687, 0.9091]], "relaxed_in": "r²SCAN+rVV10", "starting_structure": "a guess, made by putting other elements into another crystal's structure, and relaxing or resizing it with learned potentials"}, "values": {"band_gap_eV": 1.12, "gap_type": "direct", "valence_top_at": "Γ", "conduction_bottom_at": "Γ", "least_direct_gap_eV": 1.12, "band_gap_with_spin_orbit_eV": 1.0, "least_direct_gap_with_spin_orbit_eV": 1.0}, "ground_state": {"method": "r²SCAN+rVV10", "program": "dft", "energy_above_hull_meV_per_atom": 24, "band_gap_eV": 0.73, "band_gap_with_spin_orbit_eV": 0.64, "magnetic_order": "none"}, "run_times": {"this_property": ["HSE06 single point (52 atoms, 4 k-points): 2.4 min on 32 vCPUs (Intel Xeon).", "HSE06+SOC single point (52 atoms, 4 k-points): 11 min on 32 vCPUs (Intel Xeon).", "Together these used 7.3 vCPU-hours."]}}